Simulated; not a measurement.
{"formula": "CuMo6Te6", "space_group": "C2", "property": "Bader charges", "method": {"name": "r²SCAN+rVV10, with Bader's analysis of the density", "program": "our DFT code", "known_error": "In our tests on over 100 crystals, our DFT code's and VASP's mean charges of an element differed by 0.01 e in the median, and by about 0.3 e at most, in perchlorates, where our DFT code's match a calculation with all the electrons."}, "notes": ["A Bader charge is not an oxidation state: in a salt it's usually smaller, and in an alloy it also counts how the atoms share the space.", "Our own script averages the atoms' charges, and gives any maximum of the density on a bond between two like atoms of a non-metal or metalloid to those atoms.", "Electrons between the atoms, as in an electride, count as an atom's unless the density has a maximum there.", "The values leave out spin–orbit coupling."], "caution": "The crystal's structure or ground state is in some doubt; see the notes after the results.", "structure": {"cell": {"a": 17.346, "b": 4.587, "c": 9.511, "beta": 122.03}, "sites": [["Cu", "2a", 0, 0, 0], ["Mo", "4c", 0.1462, 0.7688, 0.91], ["Mo", "4c", 0.1937, 0.2681, 0.8122], ["Mo", "4c", 0.2025, 0.2676, 0.0968], ["Te", "4c", 0.028, 0.2812, 0.795], ["Te", "4c", 0.1302, 0.7686, 0.6013], ["Te", "4c", 0.154, 0.7561, 0.218]], "relaxed_in": "r²SCAN+rVV10", "starting_structure": "a guess, made by putting other elements into another crystal's structure, and relaxing or resizing it with learned potentials"}, "values": {"mean_charges_e": {"Cu": 0.23, "Mo": 0.47, "Te": -0.51}, "mean_basin_volumes_Å3": {"Cu": 14.8, "Mo": 15.2, "Te": 35.7}}, "ground_state": {"method": "r²SCAN+rVV10", "program": "our DFT code", "energy_above_hull_meV_per_atom": 0, "magnetic_order": "none"}, "notes_on_the_results": {"notes": ["The remaining notes are on the crystal's structure and ground state.", "Learned potentials relaxed some other structures of this formula and put them higher, and DFT didn't calculate them, so one may still be lower."]}, "run_times": {"this_property": ["Our DFT code, r²SCAN+rVV10 single point with Bader charges (13 atoms, 288 k-points): 50 s on 16 vCPUs (AMD EPYC)."]}}